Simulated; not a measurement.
{"material": "P2₁/m HfSe₃(001) on F-43m GaN(110)", "family": "junctions of semiconductors and insulators", "design": {"substrate": "GaN F-43m", "film": "HfSe3", "fit": 1}, "method": "One abrupt interface between two stoichiometric slabs in vacuum, at 0 K, with the film strained to the substrate. Indices are on the axes of each space group's standard setting. Each crystal was relaxed beforehand in r²SCAN+rVV10 in VASP. The learned potential PET-MAD ranked its faces and endings, and with D3 chose the arrangement, and but for magnetic metals and some other magnets set the film's thinning and inner displacements and each slab's far face, which DFT holds as they are. r²SCAN+rVV10 in our DFT code (PAW, 480 eV, dipole correction) relaxed up to 6 Å on each side of the interface, and the same atoms of each slab alone, for up to three pairs of endings. The values are those of the pair with the highest work of separation less the cost of its two cuts, which is the potential's less what the bare slabs gain in DFT. Band edges are those of the unstrained bulk crystals in HSE06, plus any spin–orbit shift from r²SCAN in VASP, lined up by the atoms' potentials in each slab's middle, and followed to the interface along any field there.", "check_against_measurements": {"summary": "The valence offsets were compared with published measurements on 103 pairs, whatever face was measured, and the conduction offsets on 40, many of them derived from measured gaps. They were 0.91 and 0.93 eV off (root mean square). Half of the valence offsets were within 0.38 eV, but 19 missed by over 1 eV, and the worst by 3.9 eV. Sorted afterwards, those with a face that is said to be made neutral by a partly filled plane, or with a warning of a field, did no better than predicting no change, and those with a gap of over 6 eV were about 1.2 eV off. The work and the dipole are unchecked. About a fifth of the library was added after this comparison: most of its magnets, ordered alloys and semimetals, every crystal of over 24 atoms, and those with Pr, Nd or a noble gas.", "properties": {"valence offset": {"bar": "missed, with a mean error in a change of 0.92 eV, against a bar of 0.35 and 1.76 for predicting no change", "least_change_taken_as_resolved": "0.95 eV"}, "conduction offset": {"bar": "missed, with a mean error in a change of 0.70 eV, against a bar of 0.35 and 1.42 for predicting no change", "least_change_taken_as_resolved": "0.95 eV"}}}, "known_limit": "Our DFT code often warns that a k-mesh, which is shifted off Γ, lacks the crystal's symmetry. For 107 bulk crystals with that warning, the HSE06 gaps were within 0.1 eV of VASP's. Its effect on the slabs is untested.", "warnings": ["Nothing tests how far the two crystals would react in time, or whether this interface could be grown. Other faces, endings or oxygen contents can give very different values."], "substrate": {"formula": "GaN", "space_group": "F-43m", "lattice_lengths_A": [4.497, 4.497, 4.497], "face": "(110)", "cells_in_the_ending": 1, "outer_planes_before_relaxing": "GaN, GaN at 1.6 Å", "on_the_relaxed_bare_face": "each element's outermost atom lies at a depth of 0.0 Å for N and 0.2 Å for Ga", "hse06_gap_eV": 3.0, "r2scan_rvv10_gap_without_spin_orbit_coupling_eV": 2.14, "spin_orbit_coupling_included": true, "bare_ionisation_energy_eV": 6.66, "bare_electron_affinity_eV": 3.66}, "film": {"formula": "HfSe3", "space_group": "P2_1/m", "lattice_lengths_A": [5.377, 3.723, 9.495], "face": "(001)", "cells_in_the_ending": 1, "outer_planes_before_relaxing": "Se₂, Hf at 1.6 Å, Se at 2.6 Å", "on_the_relaxed_bare_face": "each element's outermost atom lies at a depth of 0.0 Å for Se and 1.6 Å for Hf", "note": "The lattice lengths are the unstrained crystal's, and the bare levels the strained film's.", "hse06_gap_eV": 0.83, "r2scan_rvv10_gap_without_spin_orbit_coupling_eV": 0.45, "spin_orbit_coupling_included": true, "bare_ionisation_energy_eV": 5.76, "bare_electron_affinity_eV": 4.93}, "fit": "2 cells of HfSe₃(001) on 3 of GaN(110), with [100] along [1-1-2], in 42.9 Å² and 120 atoms; the film is strained by +4.6% and +2.4% in the plane and −1.7% along its normal", "values": {"valence_offset_eV": 0.2, "conduction_offset_eV": -1.98, "work_of_separation_J_per_m2": 0.38, "shortest_distance_across_A": 2.98, "interface_dipole_eV": -0.71, "alignment": "straddling (type I), with the lower conduction edge in HfSe₃ and the higher valence edge in HfSe₃"}, "standard_errors": {}, "definitions": {"valence_offset_eV": "The film's valence edge less the substrate's.", "conduction_offset_eV": "The film's conduction edge less the substrate's.", "work_of_separation_J_per_m2": "The energy to part the interface into two relaxed slabs, with the film still strained.", "shortest_distance_across_A": "The shortest distance between an atom of the substrate and one of the film.", "interface_dipole_eV": "How far joining raises the film's levels against the substrate's, from where a common vacuum level puts them."}, "search": ["the learned potential PET-MAD, with D3's dispersion, relaxed 32 placings, and has a work of separation of 0.44 J/m² for this one", "GaN ends, before relaxing and in one cell of its face, in GaN, GaN at 1.6 Å", "HfSe₃ ends, before relaxing and in one cell of its face, in Se₂, Hf at 1.6 Å, Se at 2.6 Å"], "other_endings": [], "bonding": "shortest distance across 2.98 Å (Se–Ga, the film's atom first); contacts within 1.17 times their covalent radii and 0.7 Å of both atoms' shortest: none", "structure": {"cell_A": [[3.18, 4.497, 0.0], [-6.359, 4.497, 0.0], [0.0, 0.0, 60.48]], "symbols": "Ga N Ga N Ga N Ga N Ga N Ga N Ga N Ga N Ga N Ga N Ga N Ga N Ga N Ga N Ga N Ga N Ga N Ga N Ga N Ga N Ga N Ga N Ga N Ga N Ga N Ga N Ga N Ga N Ga N Ga N Ga N Ga N Ga N Ga N Ga N Ga N Se Se Hf Se Se Hf Se Se Se Se Hf Se Se Hf Se Se Se Se Hf Se Se Hf Se Se Se Se Hf Se Se Hf Se Se Se Se Hf Se Se Hf Se Se Se Se Hf Se Se Hf Se Se", "substrate_atoms": 72, "positions_from_the_learned_potential_A": [[-1.59, 6.96, 8.05], [-3.18, 3.36, 7.82], [-3.18, 4.51, 9.38], [-1.59, 5.61, 9.42], [-1.59, 6.75, 11.03], [-3.18, 7.88, 11.0], [-3.18, 4.5, 12.6], [-1.59, 5.62, 12.6], [-1.59, 6.74, 14.19], [-3.18, 7.87, 14.19], [-0.0, 4.5, 15.78], [-1.59, 5.62, 15.78], [-1.59, 6.74, 17.37], [-3.18, 3.37, 17.37], [-3.18, 4.5, 18.96], [-1.59, 5.62, 18.96], [-1.59, 6.74, 20.55], [-3.18, 7.87, 20.54], [-3.18, 4.5, 22.11], [-1.59, 5.62, 22.12], [-1.59, 6.75, 23.75], [-3.18, 7.85, 23.72], [-3.18, 4.71, 25.07], [-1.59, 5.61, 25.29], [1.59, 2.47, 8.05], [-3.18, 7.86, 7.82], [0.0, 0.02, 9.38], [-4.77, 5.61, 9.42], [1.59, 2.26, 11.03], [0.0, 3.38, 11.0], [0.0, 0.0, 12.6], [-4.77, 5.62, 12.6], [1.59, 2.25, 14.19], [0.0, 3.37, 14.19], [-3.18, 4.5, 15.78], [-4.77, 5.62, 15.78], [1.59, 2.25, 17.37], [-3.18, 7.87, 17.37], [0.0, 0.0, 18.96], [-4.77, 5.62, 18.96], [1.59, 2.25, 20.54], [-0.0, 3.37, 20.54], [-0.0, 0.0, 22.12], [-4.77, 5.62, 22.12], [1.58, 2.26, 23.74], [-0.01, 3.36, 23.72], [0.0, 0.15, 25.17], [-4.78, 5.6, 25.27], [-1.59, 2.47, 8.05], [0.0, 3.36, 7.82], [0.0, 4.51, 9.38], [1.59, 5.61, 9.42], [-1.59, 2.26, 11.03], [-3.18, 3.38, 11.0], [-0.0, 4.5, 12.6], [-1.59, 1.12, 12.6], [-1.59, 2.25, 14.19], [-3.18, 3.37, 14.19], [3.18, 4.5, 15.78], [1.59, 5.62, 15.78], [-1.59, 2.25, 17.37], [-0.0, 3.37, 17.37], [-0.0, 4.5, 18.96], [-1.59, 1.12, 18.96], [-1.59, 2.25, 20.55], [-3.18, 3.37, 20.53], [-0.0, 4.5, 22.13], [1.59, 5.62, 22.13], [-1.59, 2.24, 23.76], [-3.17, 3.35, 23.71], [-0.01, 4.65, 25.18], [1.59, 5.58, 25.28], [-0.97, 6.77, 52.66], [-2.28, 4.82, 52.63], [-0.03, 4.68, 51.07], [-1.63, 2.42, 50.1], [-1.62, 5.8, 49.15], [-3.22, 3.55, 48.19], [-0.99, 3.43, 46.62], [0.94, 5.94, 46.59], [-1.72, 5.75, 43.4], [-2.99, 3.77, 43.37], [-0.76, 3.65, 41.81], [0.83, 5.89, 40.85], [-2.35, 4.77, 39.89], [-0.76, 7.02, 38.93], [-1.71, 2.4, 37.37], [0.21, 4.91, 37.33], [-2.44, 4.72, 34.15], [-3.72, 2.74, 34.11], [-1.49, 2.62, 32.55], [0.07, 4.83, 31.59], [-3.08, 3.75, 30.6], [-1.49, 5.99, 29.71], [0.7, 5.95, 28.25], [-0.35, 3.88, 27.86], [2.21, 4.52, 52.66], [0.9, 2.57, 52.63], [-3.21, 6.92, 51.07], [-4.81, 4.67, 50.1], [1.56, 3.55, 49.15], [-0.04, 1.3, 48.19], [-4.16, 5.68, 46.62], [-2.24, 8.19, 46.59], [1.46, 3.5, 43.4], [0.19, 1.53, 43.37], [-3.94, 5.9, 41.81], [-2.35, 8.14, 40.85], [0.83, 2.52, 39.89], [2.42, 4.77, 38.93], [-4.89, 4.65, 37.37], [-2.97, 7.16, 37.33], [0.74, 2.47, 34.15], [-0.54, 0.5, 34.11], [-4.67, 4.87, 32.55], [-3.05, 7.16, 31.59], [0.11, 1.5, 30.62], [1.7, 3.75, 29.67], [-2.63, 8.11, 27.84], [-3.68, 6.06, 28.23]], "relaxed_positions_A": [[-1.59, 6.96, 8.05], [-3.18, 3.36, 7.82], [-3.18, 4.51, 9.38], [-1.59, 5.61, 9.42], [-1.59, 6.75, 11.03], [-3.18, 7.88, 11.0], [-3.18, 4.5, 12.6], [-1.59, 5.62, 12.6], [-1.59, 6.74, 14.19], [-3.18, 7.87, 14.19], [0.0, 4.5, 15.78], [-1.59, 5.62, 15.78], [-1.59, 6.74, 17.37], [-3.18, 3.37, 17.37], [-3.18, 4.5, 18.96], [-1.59, 5.62, 18.96], [-1.59, 6.74, 20.54], [-3.18, 7.87, 20.54], [-3.18, 4.5, 22.11], [-1.59, 5.63, 22.13], [-1.59, 6.76, 23.75], [-3.18, 7.86, 23.72], [-3.18, 4.72, 25.07], [-1.59, 5.62, 25.31], [1.59, 2.47, 8.05], [-3.18, 7.86, 7.82], [0.0, 0.02, 9.38], [-4.77, 5.61, 9.42], [1.59, 2.26, 11.03], [0.0, 3.38, 11.0], [0.0, 0.0, 12.6], [-4.77, 5.62, 12.6], [1.59, 2.25, 14.19], [0.0, 3.37, 14.19], [-3.18, 4.5, 15.78], [-4.77, 5.62, 15.78], [1.59, 2.25, 17.37], [-3.18, 7.87, 17.37], [0.0, 0.0, 18.96], [-4.77, 5.62, 18.96], [1.59, 2.25, 20.54], [-0.0, 3.37, 20.54], [-0.0, 0.01, 22.12], [-4.77, 5.63, 22.13], [1.58, 2.27, 23.75], [-0.01, 3.36, 23.73], [0.01, 0.18, 25.14], [-4.77, 5.62, 25.3], [-1.59, 2.47, 8.05], [0.0, 3.36, 7.82], [0.0, 4.51, 9.38], [1.59, 5.61, 9.42], [-1.59, 2.26, 11.03], [-3.18, 3.38, 11.0], [0.0, 4.5, 12.6], [-1.59, 1.12, 12.6], [-1.59, 2.25, 14.19], [-3.18, 3.37, 14.19], [3.18, 4.5, 15.78], [1.59, 5.62, 15.78], [-1.59, 2.25, 17.37], [0.0, 3.37, 17.37], [0.0, 4.5, 18.96], [-1.59, 1.12, 18.96], [-1.59, 2.24, 20.55], [-3.18, 3.37, 20.54], [-0.0, 4.5, 22.12], [1.59, 5.62, 22.13], [-1.59, 2.24, 23.76], [-3.18, 3.36, 23.72], [-0.01, 4.67, 25.13], [1.59, 5.59, 25.31], [-0.96, 6.76, 52.71], [-2.28, 4.82, 52.68], [-0.02, 4.67, 51.13], [-1.62, 2.42, 50.16], [-1.61, 5.79, 49.2], [-3.21, 3.55, 48.24], [-0.98, 3.43, 46.68], [0.94, 5.94, 46.64], [-1.71, 5.75, 43.46], [-2.98, 3.77, 43.42], [-0.75, 3.65, 41.86], [0.83, 5.89, 40.9], [-2.34, 4.77, 39.94], [-0.76, 7.01, 38.98], [-1.71, 2.4, 37.42], [0.22, 4.91, 37.38], [-2.44, 4.72, 34.2], [-3.71, 2.74, 34.17], [-1.48, 2.62, 32.61], [0.09, 4.84, 31.65], [-3.07, 3.74, 30.68], [-1.48, 5.99, 29.74], [0.76, 5.94, 28.31], [-0.4, 3.9, 27.99], [2.22, 4.51, 52.71], [0.9, 2.57, 52.68], [-3.2, 6.92, 51.13], [-4.8, 4.67, 50.16], [1.57, 3.55, 49.2], [-0.03, 1.3, 48.24], [-4.16, 5.68, 46.68], [-2.24, 8.18, 46.64], [1.47, 3.5, 43.46], [0.2, 1.52, 43.42], [-3.93, 5.9, 41.86], [-2.35, 8.14, 40.9], [0.84, 2.52, 39.94], [2.42, 4.77, 38.98], [-4.89, 4.65, 37.42], [-2.96, 7.16, 37.38], [0.74, 2.47, 34.2], [-0.53, 0.49, 34.17], [-4.66, 4.87, 32.61], [-3.04, 7.14, 31.65], [0.11, 1.49, 30.69], [1.71, 3.74, 29.72], [-2.56, 8.06, 27.95], [-3.73, 6.05, 28.3]], "largest_force_eV_per_A": 0.051}, "notes_on_the_results": {"warnings": ["In the slab of HfSe₃, the elements' potentials have shifted from the bulk's by amounts that differ by 0.33 eV, and their mean places its edges."]}, "run_times": ["structure search with the learned potential PET-MAD and D3 (120 atoms): 251 s on 16 vCPUs (AMD EPYC).", "r²SCAN+rVV10 potentials and edges of a bulk crystal in our DFT code, 2 runs (2 to 8 atoms): 6 s each on 16 vCPUs (AMD EPYC).", "HSE06 band edges of a bulk crystal in our DFT code, 2 runs (2 to 8 atoms): 4 to 15 s each on 16 vCPUs (AMD EPYC).", "r²SCAN+rVV10 relaxation of a slab in our DFT code, 3 runs (48 to 120 atoms): 55 to 603 s each on 16 vCPUs (AMD EPYC).", "r²SCAN+rVV10 single point of a slab in our DFT code, 3 runs (48 to 120 atoms): 52 to 300 s each on 16 vCPUs (AMD EPYC)."]}